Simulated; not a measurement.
{"formula": "FrLiCdS2", "space_group": "I-4m2", "property": "band gap", "method": {"name": "HSE06, without phonons or spin–orbit coupling, but for the values that name the coupling", "program": "dft", "known_error": "In our tests on 150 semiconductors to which it gave 1 to 4 eV, HSE06 missed the measured gap by 0.3 eV on average, and was up to about 1 eV too narrow in ionic ones."}, "notes": ["The change that spin–orbit coupling makes to the gap is from HSE06 made self-consistent with it.", "In our tests on 16 gaps under 4 eV, HSE06 with the coupling was 0.2 eV narrower than measured on average, and it can be 1 eV narrower in an ionic crystal.", "The remaining notes are on the crystal's structure and ground state.", "Nearly all the compounds of Fr from which the hull is built are copies of like elements' compounds, so a missing competing phase is likelier than usual."], "structure": {"cell": {"a": 4.254, "c": 14.328}, "sites": [["Fr", "2a", 0, 0, 0], ["Li", "2c", 0, 0.5, 0.25], ["Cd", "2d", 0, 0.5, 0.75], ["S", "4e", 0, 0, 0.3475]], "relaxed_in": "r²SCAN+rVV10", "starting_structure": "a guess, made by putting other elements into another crystal's structure, with its cell estimated from like compounds, by learned potentials and a fit to DFT's volumes"}, "values": {"band_gap_eV": 3.0, "gap_type": "direct", "valence_top_at": "Γ", "conduction_bottom_at": "Γ", "least_direct_gap_eV": 3.0, "band_gap_with_spin_orbit_eV": 2.94, "least_direct_gap_with_spin_orbit_eV": 2.94}, "ground_state": {"method": "r²SCAN+rVV10", "program": "dft", "energy_above_hull_meV_per_atom": 0, "band_gap_eV": 2.48, "band_gap_with_spin_orbit_eV": 2.44, "magnetic_order": "none"}, "run_times": {"this_property": ["HSE06 single point, 2 runs (5 atoms): 7 s (32 k-points) and 9 s (64 k-points) on 16 vCPUs (Intel Xeon).", "HSE06+SOC single point (5 atoms, 32 k-points): 1.7 min on 16 vCPUs (Intel Xeon).", "Together these used 32 vCPU-minutes."]}}